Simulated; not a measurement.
{"film": "amorphous In–Ga–Zn oxide (In:Ga:Zn = 1:2:1)", "defect": "one added F", "series": "Added F atoms in amorphous In–Ga–Zn oxide (In:Ga:Zn = 1:2:1), from site to site", "method": "Plane-wave PAW DFT in our DFT code, at the one k-point (¼, ¼, ¼) and at the film's own fixed lattice. r²SCAN found the structures, with the middle of a smooth cutoff at 330 eV in the searches and then at 540 eV. HSE06, DD-PBE0 and HISS are single points at those structures, at 510 eV. DD-PBE0 has 1/ε∞ = 0.287 of exact exchange, by the film's calculated ε∞, and HISS is a double range-separated hybrid. An even number of electrons was relaxed without spin, and then tested for a lower magnetic state in r²SCAN, but not in the hybrids. \"HSE06, relaxed\" is no single point, but has each structure converged again in HSE06. At each charge DFT relaxed starting structures about the site. Where a first round of those gave a form of the wanted sort, with an even number of electrons, a learned potential proposed more. The lowest form of that sort was taken, which needn't be the lowest in the cell. Where hops were searched, it then settled, step by step, into any lower minimum that it reaches with its charge kept, either over less than 0.2 eV or, if that minimum is no hop away, by a way no higher than its lowest hop. The film wasn't annealed about it. Only the ion F⁻ was searched, between the film's atoms or in the place of an O that it pushes out. The first starts lay within about 3.5 Å of the chosen O, and were followed wherever they relaxed to. A hop moves the defect by over 1.5 Å, or changes which anions are bonded to each other. It keeps its charge all the way, and in r²SCAN has a barrier back of at least 0.15 eV. Ways on which the charge leaves for a band weren't aimed at, and don't count. A move of under 2.5 Å counts only if the ion both loses a metal and gains one. Changing places with an O was hardly searched. A hop may only cross the void that it's in, and leaving that can take several times as much, so the lowest doesn't show how mobile it is. A hop's barrier is r²SCAN's highest saddle over the start, with no zero-point energy or correction for images. Where it has several, those within 0.1 eV of that one were tested too, and some lower ones, as where its prefactor is large. Its rate adds the waiting time over any of them that lengthens the wait by a quarter or more in some method. An untested one may still be the slowest. A rate is along that one way, and counts no time in any minimum but the start. A hop's end may fall further. A single hop may be undone, so these aren't the activation energies of diffusion. Climbing-image nudged elastic bands (NEBs) ran towards the likeliest neighbouring minima. A saddle was sought at each hump, and any that converged was relaxed down both sides, until saddles, or NEBs with no hump, joined the two ends, or a few rounds had run. The lowest hops found are given, with each sort of end in turn. Rates are from harmonic transition-state theory with quantum modes and no thermal expansion, times Skodje and Truhlar's tunnelling factor for a parabolic barrier. A prefactor is one saddle's rate divided by exp(−barrier/kT), so it includes the zero-point energy, which the barrier leaves out. Every method's rate has r²SCAN's prefactor, in which any other mode within 15 cm⁻¹ of zero counts as 15. The modes are the whole cell's, at the lower cutoff. Structures and charges are r²SCAN's. A way that was still unjoined after a few rounds of NEBs was dropped, unless those put it under every joined hop, in which case more were run. In, Ga and Zn count as bonded to O, F or N within 2.65, 2.35 and 2.5 Å, and to Cl within 0.35 more. Two anions are bonded within 2.1 Å, or 2.3 with Cl. A metal's count of O leaves out an added O₂. Its bond to O is broken or made if it passes that length by 0.15 Å on both sides.", "film's_making": "The film is modelled by 8 cubic, periodic and stoichiometric cells of 171 atoms, with no surface and no hydrogen of their own. A learned potential cooled each from a melt, at 10 K/ps from 1,900 to 700 K, at no pressure. r²SCAN relaxed the cells to zero pressure, though a cube keeps a shear stress of about 1 GPa, and aged them: it put a vacancy (neutral, and +2) or a proton at each O, or a hydride beside each metal atom, relaxed, undid that and relaxed again, and kept any form that was over 0.04 eV lower with no O–O or metal–metal bond. A wider search can still find lower ones. A sputtered or ALD film isn't made so, and its structure may differ.", "known_errors": "At 14 sites of seven such defects in two compositions, r²SCAN's search was repeated with about twice the starts and paths. Two, of F and Cl in an O's place, found lower starts and hadn't ended. Of the others' 14 lowest barriers, eight stayed within 0.05 eV, and six fell, by 3 to 23%, so a lower hop is often missed. Converged again in cells four times as large, in r²SCAN at the lower cutoff, 13 barriers moved by 0.06 eV (root mean square; 4% of their mean), and one of them by about 20%. Another, which moves 26 atoms, didn't converge there. At the same structures, 94 r²SCAN barriers, none of them O₂'s, differed in VASP by 0.05 eV (root mean square; 4% of their mean), and the oxide ion's by 9%. Against the RPA at the same structures, 131 barriers of F, Cl, N₂ and the oxide ion differed by 8% in r²SCAN, 4% in HSE06, 5% in DD-PBE0 and 14% in HISS (root mean squares, over their mean of 1.3 eV). These defects' prefactors weren't tested, and nor was the harmonic approximation.", "lab_check": "We know of no measured barrier or rate that is surely this defect's, so these values are unchecked.", "cell": {"atoms": "In18 Ga36 Zn18 O99", "side_Å": 13.03, "film's_density_g/cm³": 5.66}, "site": "cell 5, site 163, an O that was chosen at random, apart from its cell's others, though its defect then led to a lower form of the cell", "charges": [{"charge": "−1", "start": {"it_is": "a fluoride ion", "its_anions": [{"atom": "F", "its_metals_(and_how_many_O_each_has)": "Zn at 2.04 Å (5 O), Ga at 2.05 Å (4 O)", "Bader_charge_e": -0.81}]}, "search": "21 relaxations at neighbouring places, 25 NEBs and 22 saddles, some of which may be the same", "hops": [{"hop": "F moves to another place", "its_move_Å": 3.04, "its_metals": {"kept": "Ga", "lost": "Zn", "gained": "Zn"}, "saddles_on_the_way": 2, "film's_change": {"furthest_move": "F by 3.04 Å", "move_over_0.5_Å": "1 F, 1 O and 1 Zn", "bonds_broken": "1 In–O, 1 Ga–O and 2 Zn–O", "bonds_made": "2 Zn–O"}, "saddle": {"its_unstable_mode_moves_most": "O", "its_anions": [{"atom": "F", "its_metals_(and_how_many_O_each_has)": "Ga at 2.00 Å (4 O), Zn at 2.14 Å (4 O)", "Bader_charge_e": -0.81}], "moving_O's_metals": "Ga at 1.87 Å (4 O), Zn at 1.94 Å (6 O), In at 2.07 Å (5 O)", "atoms_within_3.5_Å_of_the_moving_O_xyz": "O 0.00 0.00 0.00; Ga -1.75 0.21 0.62; Zn 1.32 -0.87 1.11; In 1.31 0.67 -1.46; F -0.74 1.20 2.03; O 2.24 -1.13 -0.98; O -2.03 -1.59 0.90; O -2.36 0.79 -1.23; O 0.07 0.07 -3.05; O 1.38 2.68 -0.54; O 2.95 0.74 1.11; Zn 1.46 -2.85 -1.18; Ga -1.47 1.07 -2.89; Zn -0.12 3.43 0.34", "imaginary_wavenumber_cm⁻¹": 24}, "end": {"it_is": "a fluoride ion", "its_anions": [{"atom": "F", "its_metals_(and_how_many_O_each_has)": "Zn at 1.97 Å (3 O), Ga at 2.00 Å (4 O)", "Bader_charge_e": -0.8}]}, "end_over_the_start_eV": {"r²SCAN": 0.19, "HSE06": 0.15, "DD-PBE0": 0.13, "HISS": 0.09, "HSE06, relaxed": 0.15}, "barrier_eV": {"r²SCAN": 1.23, "HSE06": 1.23, "DD-PBE0": 1.23, "HISS": 1.21, "HSE06, relaxed": 1.22}, "barrier's_range_across_methods": {"eV": 0.02, "percent_of_their_mean": 2}, "zero-point_change_eV": 0.0, "rates": {"100 °C": {"prefactor_THz": 22.0, "log10_of_the_rate_per_second": {"r²SCAN": -3.3, "HSE06": -3.3, "DD-PBE0": -3.3, "HISS": -3.0, "HSE06, relaxed": -3.1}, "range_in_decades": 0.3}, "250 °C": {"prefactor_THz": 25.0, "log10_of_the_rate_per_second": {"r²SCAN": 1.5, "HSE06": 1.5, "DD-PBE0": 1.5, "HISS": 1.7, "HSE06, relaxed": 1.7}, "range_in_decades": 0.2}, "400 °C": {"prefactor_THz": 26.0, "log10_of_the_rate_per_second": {"r²SCAN": 4.2, "HSE06": 4.2, "DD-PBE0": 4.2, "HISS": 4.3, "HSE06, relaxed": 4.3}, "range_in_decades": 0.2}}}, {"hop": "F moves to another place", "its_move_Å": 3.61, "its_metals": {"kept": "none", "lost": "GaZn", "gained": "InGa"}, "saddles_on_the_way": 2, "film's_change": {"furthest_move": "F by 3.61 Å", "move_over_0.5_Å": "1 F and 2 O", "bonds_broken": "1 In–O and 2 Ga–O", "bonds_made": "1 Ga–O"}, "saddle": {"its_unstable_mode_moves_most": "F", "its_anions": [{"atom": "F", "its_metals_(and_how_many_O_each_has)": "Ga at 1.97 Å (4 O), Zn at 2.46 Å (4 O)", "Bader_charge_e": -0.82}], "atoms_within_3.5_Å_of_the_moving_F_xyz": "F 0.00 0.00 0.00; Ga -0.53 -0.63 -1.79; Zn 1.58 -0.39 1.85; O 0.11 -1.75 1.87; In -1.60 -0.43 2.08; O -2.09 0.30 -1.63; O 0.77 0.40 -2.60; O -0.48 -2.40 -1.28; O -0.30 1.18 2.50; Ga 0.80 2.25 1.51; O 0.51 2.88 -0.18; Zn 0.28 -2.93 0.41; Zn 1.04 2.21 -1.90; O 2.39 1.36 1.54", "imaginary_wavenumber_cm⁻¹": 86}, "end": {"it_is": "a fluoride ion", "its_anions": [{"atom": "F", "its_metals_(and_how_many_O_each_has)": "Ga at 1.93 Å (4 O), In at 2.07 Å (5 O)", "Bader_charge_e": -0.79}]}, "end_over_the_start_eV": {"r²SCAN": 0.73, "HSE06": 0.64, "DD-PBE0": 0.61, "HISS": 0.53, "HSE06, relaxed": 0.63}, "barrier_eV": {"r²SCAN": 1.32, "HSE06": 1.28, "DD-PBE0": 1.27, "HISS": 1.26, "HSE06, relaxed": 1.28}, "barrier's_range_across_methods": {"eV": 0.05, "percent_of_their_mean": 4}, "zero-point_change_eV": 0.03, "other_saddles_that_slow_it": [{"over_r²SCAN's_highest_eV": {"r²SCAN": -0.06, "HSE06": -0.09, "DD-PBE0": -0.09, "HISS": -0.11}, "imaginary_wavenumber_cm⁻¹": 63, "zero-point_change_eV": 0.04, "prefactor_THz": {"100 °C": 1.7, "250 °C": 2.1, "400 °C": 2.4}}], "rates": {"100 °C": {"prefactor_THz": 1.4, "log10_of_the_rate_per_second": {"r²SCAN": -5.7, "HSE06": -5.2, "DD-PBE0": -5.0, "HISS": -4.9, "HSE06, relaxed": -5.2}, "range_in_decades": 0.8}, "250 °C": {"prefactor_THz": 1.7, "log10_of_the_rate_per_second": {"r²SCAN": -0.5, "HSE06": -0.2, "DD-PBE0": -0.1, "HISS": 0.1, "HSE06, relaxed": -0.2}, "range_in_decades": 0.6}, "400 °C": {"prefactor_THz": 1.9, "log10_of_the_rate_per_second": {"r²SCAN": 2.3, "HSE06": 2.6, "DD-PBE0": 2.7, "HISS": 2.8, "HSE06, relaxed": 2.6}, "range_in_decades": 0.5}}, "notes": ["Its rates count the other saddle given too, while the barrier and the prefactor beside them are those of r²SCAN's highest alone. A height over it is from single points at both saddles, as the search left them, with spin tested only at a narrow gap. Relaxed HSE06 takes HSE06's."]}], "barriers_of_the_other_hops_that_were_found,_in_r²SCAN_at_the_lower_cutoff_eV": [2.19]}], "note_on_the_runs": "A run of rough relaxations has up to four, with the time of all and the steps of the longest.", "run_times": ["rough r²SCAN relaxations of a search, in our DFT code, 6 runs (172 atoms): 94 to 752 s each on 4 vCPUs (AMD EPYC).", "rough r²SCAN bands, with their saddles and descents, in our DFT code, 25 runs (172 atoms): 349 to 5,317 s each on 4 vCPUs (AMD EPYC, Intel Xeon).", "r²SCAN saddle search and single point, in our DFT code, 2 runs (172 atoms): 310 to 1,079 s each on 8 vCPUs (AMD EPYC, Intel Xeon).", "single points in HSE06, DD-PBE0, HISS, with the search for lower states, in our DFT code, 2 runs (172 atoms): 711 to 719 s each on 16 vCPUs (AMD EPYC).", "HSE06 saddle search and single point, in our DFT code (172 atoms): 2,625 s on 16 vCPUs (AMD EPYC).", "r²SCAN relaxation and single point, in our DFT code, 2 runs (172 atoms): 249 to 378 s each on 8 vCPUs (AMD EPYC, Intel Xeon).", "HSE06 relaxation and single point, in our DFT code (172 atoms): 620 s on 16 vCPUs (AMD EPYC).", "the whole cell's rough r²SCAN force constants, by finite differences, in our DFT code, 4 runs (172 atoms): 215 to 269 s each on one H100.", "single points in HSE06, DD-PBE0, HISS, with the search for lower states, in our DFT code, 2 runs (172 atoms): 47 to 86 s each on one H100.", "HSE06 saddle search and single point, in our DFT code (172 atoms): 34 s on one H100.", "HSE06 relaxation and single point, in our DFT code (172 atoms): 26 s on one H100.", "single points in r²SCAN, HSE06, DD-PBE0, HISS, with the search for lower states, in our DFT code, 2 runs (172 atoms): 44 to 49 s each on one H100."]}